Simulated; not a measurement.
{"property": "segregation of a dopant, solute or vacancy to a planar fault", "host": "AlN", "host_structure": "wurtzite", "fault": "inversion domain boundary of the type IDB* on (1 0 -1 0)", "guest": "Si on a site of Al, at a charge of +1", "series": ["Guests on sites of Al at the inversion domain boundary of the type IDB* on (1 0 -1 0) in wurtzite AlN"], "definition": "A segregation energy is that of the cell with the guest at a site, less that with it at the reference, 9.0 Å from the fault's middle. A negative one means that the fault binds the guest. The two elements change places across the boundary, and one side is shifted by c/2, so that as built no like atoms bond. The cell has a uniform background of opposite charge, and no free carriers. The record is for this charge alone, which needn't be the stable one.", "method": "r²SCAN in our DFT code, with plane waves and PAW, in a fixed periodic cell of 336 sites, in which the faults lie 19 Å apart and the guest 9.3 Å from its images. The learned potential PET-MAD, which knows no charge, relaxed 24 starts, with the guest or its neighbours pushed off each site. r²SCAN relaxed every atom, from each ideal site, shaken and without symmetry. The plane waves faded out smoothly about a cutoff of 510 eV, with Gaussian smearing of 0.01 eV, and energies are taken to zero width. The k-mesh was 2×2×1, shifted off Γ. Our DFT code's search for lower electronic states ran on each final structure, and included magnetic ones. HSE06 and PBEsol repeated the main sites as single points on r²SCAN's structures, at 480 and 480 eV. The structures were scaled by 1.002 for PBEsol, which brings the pure host to that functional's own volume. As one of a random few per cent, r²SCAN's single points were repeated in VASP 6.6.1, at 520 eV and from our DFT code's moments. There is no spin–orbit coupling, and no vibration or temperature. Neighbours are listed out to 2.30 Å, or to 1.22 times the nearest one's distance if that is more.", "known_errors": "No segregation energy has been checked against a measurement. Wider or longer cells moved ten guests' energies by 0.003 eV (3%) on average, and at most by 0.019. A search with about three times the starts, and harder shakes, changed one of 32 cases drawn at random by over 0.01 eV: an interstitial H, by 0.08. None of those guests had a lone pair.", "segregation_energy_on_the_site_nearest_the_fault's_middle_eV": {"r2SCAN": 0.035, "HSE06": 0.034, "PBEsol": 0.038, "r2SCAN in VASP": 0.038}, "agreement": "The methods agree on the sign. They span 0.004, or 11% of their mean size.", "lowest_site_near_the_fault": {"height_ang": -1.8, "segregation_energy_eV": {"r2SCAN": -0.096, "HSE06": -0.096, "PBEsol": -0.093, "r2SCAN in VASP": -0.087}}, "sites": [{"height_ang": -0.94, "segregation_energy_eV": {"r2SCAN": 0.035, "HSE06": 0.034, "PBEsol": 0.038, "r2SCAN in VASP": 0.038}, "r2SCAN": {"without_the_guest": {"neighbours_ang": "2 N at 1.874, 1 N at 1.883, 1 N at 1.921", "bader_charge_e": 2.5}, "neighbours_ang": "3 N at 1.768, 1 N at 1.785", "move_off_the_site_ang": 0.04, "bader_charge_e": 3.15, "gap_on_a_mesh_that_misses_the_band_edges_eV": 4.81}}, {"height_ang": -1.8, "segregation_energy_eV": {"r2SCAN": -0.096, "HSE06": -0.096, "PBEsol": -0.093, "r2SCAN in VASP": -0.087}, "r2SCAN": {"without_the_guest": {"neighbours_ang": "2 N at 1.871, 1 N at 1.890, 1 N at 1.896", "bader_charge_e": 2.51}, "neighbours_ang": "2 N at 1.763, 2 N at 1.777", "move_off_the_site_ang": 0.01, "bader_charge_e": 3.16, "gap_on_a_mesh_that_misses_the_band_edges_eV": 4.84}}, {"height_ang": -3.61, "segregation_energy_eV": {"r2SCAN": 0.032}, "r2SCAN": {"without_the_guest": {"neighbours_ang": "2 N at 1.887, 2 N at 1.895", "bader_charge_e": 2.5}, "neighbours_ang": "4 N at 1.777", "move_off_the_site_ang": 0.01, "bader_charge_e": 3.15, "gap_on_a_mesh_that_misses_the_band_edges_eV": 4.88}}, {"height_ang": -4.5, "segregation_energy_eV": {"r2SCAN": -0.018}, "r2SCAN": {"without_the_guest": {"neighbours_ang": "3 N at 1.888, 1 N at 1.901", "bader_charge_e": 2.5}, "neighbours_ang": "3 N at 1.776, 1 N at 1.783", "move_off_the_site_ang": 0.01, "bader_charge_e": 3.15, "gap_on_a_mesh_that_misses_the_band_edges_eV": 4.91}}, {"height_ang": -7.19, "segregation_energy_eV": {"r2SCAN": -0.003}, "r2SCAN": {"without_the_guest": {"neighbours_ang": "3 N at 1.888, 1 N at 1.900", "bader_charge_e": 2.5}, "neighbours_ang": "1 N at 1.773, 3 N at 1.779", "move_off_the_site_ang": 0.02, "bader_charge_e": 3.15, "gap_on_a_mesh_that_misses_the_band_edges_eV": 4.99}}, {"height_ang": 8.98, "role": "the reference", "stands_at_eV": 0.0, "r2SCAN": {"without_the_guest": {"neighbours_ang": "3 N at 1.888, 1 N at 1.900", "bader_charge_e": 2.5}, "neighbours_ang": "1 N at 1.773, 3 N at 1.779", "move_off_the_site_ang": 0.02, "bader_charge_e": 3.15, "gap_on_a_mesh_that_misses_the_band_edges_eV": 5.0}}], "clean_fault_r2SCAN": {"energy_mJ_per_m2": 245, "expansion_along_the_normal_ang": 0.029, "volume_for_each_site_ang3": 10.42}, "perfect_crystal_r2SCAN": {"space_group": "P6_3mc (186)", "unstrained_cell_to_which_the_indices_refer": {"a_ang": 3.107, "b_ang": 3.107, "c_ang": 4.979, "alpha": 90.0, "beta": 90.0, "gamma": 120.0}, "bulk_modulus_at_fixed_shape_and_sites_GPa": 211, "unstrained_gap_eV": 4.91}, "structures_r2SCAN": {"about": "The atoms are those nearest the guest, in Å from it, with z along the fault's normal.", "cell_ang": [[9.321, 0.0, 0.0], [0.0, 9.958, 0.0], [0.0, 0.0, 37.73]], "at_a_height_of_-0.94_ang": ["Si 0.000 0.000 0.000", "N -1.457 0.590 -0.810", "N 0.000 0.159 1.761", "N 1.457 0.590 -0.810", "N 0.000 -1.784 -0.031", "Al 0.000 -1.798 1.886", "Al -1.573 -2.463 -0.882", "Al 1.573 -2.463 -0.882", "Al -1.537 2.527 -0.848", "Al 1.536 2.527 -0.848", "Al -1.539 0.014 -2.682", "Al 1.538 0.014 -2.682", "N 0.000 3.111 0.015", "Al 3.111 0.037 0.008", "Al -3.111 0.037 0.008", "Al -1.565 0.738 2.728", "Al 1.565 0.738 2.728"], "at_the_reference": ["Si 0.000 0.000 0.000", "N 0.000 -0.569 -1.679", "N 1.460 -0.567 0.840", "N -1.460 -0.567 0.840", "N 0.000 1.781 0.001", "Al 0.000 2.471 -1.813", "Al 1.568 2.471 0.907", "Al -1.568 2.471 0.907", "Al 1.541 -2.516 0.892", "Al -1.541 -2.516 0.892", "Al 0.000 -2.517 -1.781", "N 0.000 -3.103 0.001", "Al 1.570 -0.003 -2.684", "Al -1.570 -0.003 -2.684", "Al 1.539 -0.002 2.704", "Al -1.539 -0.002 2.704", "Al 3.113 -0.002 -0.016", "Al -3.113 -0.002 -0.016"]}, "run_times": ["r²SCAN relaxation of the perfect crystal, in our DFT code (4 atoms): 10 s on 8 vCPUs (AMD EPYC).", "a search of a boundary's structures on the learned potential PET-MAD (56 atoms): 50 s on 16 vCPUs (AMD EPYC).", "r²SCAN relaxation of a fault, with single points of it and of the perfect crystal, in our DFT code (56 atoms): 285 s on 16 vCPUs (AMD EPYC).", "a search of a guest's sites and forms on the learned potential PET-MAD (336 atoms): 162 s on 16 vCPUs (AMD EPYC).", "r²SCAN runs of the wide cell without a guest, in our DFT code, 2 runs (336 atoms): 19 to 100 s each on 16 vCPUs (AMD EPYC).", "r²SCAN relaxation and single point of a guest at one site, in our DFT code, 6 runs (336 atoms): 366 to 945 s each on 16 vCPUs (AMD EPYC, Intel Xeon).", "HSE06 single points on r²SCAN's structures, in our DFT code (336 atoms): 81 s on one H100.", "PBEsol search for the perfect crystal's volume, in our DFT code (4 atoms): 4 s on 8 vCPUs (AMD EPYC).", "PBEsol single points on r²SCAN's structures, in our DFT code, 3 runs (336 atoms): 155 to 173 s each on 16 vCPUs (AMD EPYC, Intel Xeon 6975P-C)."]}